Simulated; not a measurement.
{"formula": "Ba3Sr2Ti5O15", "space_group": "C2/m", "property": "relaxed structure and ground state", "method": {"name": "vdW-DF-cx", "program": "VASP 6.6.1", "in_general": "The crystal is relaxed with density functional theory in VASP, a plane-wave PAW code, using vdW-DF-cx, a nonlocal van der Waals functional, with spin. DFT starts from a learned potential's guess (PET-MAD or PET-OMat) where that lies near the starting structure, and from the starting structure too where the guess goes far. A few collinear magnetic orders are tried wherever a moment survives, and the relaxation keeps the starting symmetry unless such an order lowers it. All this is at 0 K, for perfectly ordered crystals, without zero-point energy, spin–orbit coupling or a Hubbard U. VASP gives the energies, forces and stresses, and our own optimiser moves the atoms and the cell, with the stress corrected for the finite cutoff.", "caveats": ["The real crystal has Ba and Sr at random. This is an ordered model of it, in a supercell of five formula units, which isn't cubic."]}, "values": {"volume_Å3_per_atom": 12.3, "density_g_per_cm3": 5.76, "formation_energy_eV_per_atom": -3.319, "band_gap_eV": 1.83, "least_direct_gap_eV": 1.95, "magnetic_order": "none"}, "structure": {"cell": {"a": 16.737, "b": 5.584, "c": 6.839, "beta": 105.8}, "sites": [["Ba", "2a", 0, 0, 0], ["Ba", "4i", 0.4001, 0, 0.6014], ["Sr", "4i", 0.1998, 0, 0.8004], ["Ti", "2c", 0, 0, 0.5], ["Ti", "4i", 0.201, 0, 0.2998], ["Ti", "4i", 0.3981, 0, 0.0996], ["O", "2b", 0, 0.5, 0], ["O", "4f", 0.25, 0.25, 0.5], ["O", "4i", 0.1005, 0, 0.3997], ["O", "4i", 0.2994, 0, 0.1989], ["O", "8j", 0.0522, 0.2477, 0.7003], ["O", "8j", 0.1531, 0.2503, 0.0974]], "relaxed_in": "vdW-DF-cx", "starting_structure": "a guess, made by putting Sr on some of the Ba sites of a supercell of BaTiO3", "before_relaxation": {"space_group": "C2/m", "cell": {"a": 16.793, "b": 5.598, "c": 6.856, "beta": 105.79}, "sites": [["Ba", "2a", 0, 0, 0], ["Ba", "4i", 0.4, 0, 0.6], ["Sr", "4i", 0.2, 0, 0.8], ["Ti", "2c", 0, 0, 0.5], ["Ti", "4i", 0.2, 0, 0.3], ["Ti", "4i", 0.4, 0, 0.1], ["O", "2b", 0, 0.5, 0], ["O", "4f", 0.25, 0.25, 0.5], ["O", "4i", 0.1, 0, 0.4], ["O", "4i", 0.3, 0, 0.2], ["O", "8j", 0.05, 0.25, 0.7], ["O", "8j", 0.15, 0.25, 0.1]]}}, "notes_on_the_results": {"notes": ["Relaxed Ba₃Sr₂Ti₅O₁₅: space group C2/m, 25 atoms in the primitive cell, 12.30 Å³ per atom, 5.76 g/cm³", "Neighbours: Ba1 and Ba2 have 12 O at 2.78 to 2.83 Å [BaO₁₂ cuboctahedron]. Sr has 12 O at 2.75 to 2.80 Å [SrO₁₂ cuboctahedron]. Ti1, Ti2 and Ti3 have 6 O at 1.95 to 2.00 Å [TiO₆ octahedron]. O1 has 2 Ti at 2.00 Å (180° apart) and 4 Ba (2 at 2.78 and 2 at 2.79 Å). O2 and O6 have 2 Ti at 1.97 to 1.98 Å (178 to 180° apart), 2 Ba at 2.79 to 2.83 Å and 2 Sr at 2.75 to 2.80 Å. O3 and O5 have 2 Ti at 1.97 to 1.98 Å (179 to 180° apart), 1 Sr at 2.75 to 2.79 Å and 3 Ba at 2.79 to 2.82 Å. O4 has 2 Ti at 1.95 Å (180° apart), 3 Sr (1 at 2.78 and 2 at 2.79 Å) and 1 Ba at 2.81 Å. The shortest Sr–Ti distance is 3.39 Å, Ba–Ti 3.41 Å, Ti–Ti 3.90 Å, Ba–Sr 3.94 Å, Ba–Ba 3.94 Å and Sr–Sr 3.95 Å.", "Formation energy: −3.319 eV per atom, from bcc Ba (space group Im-3m), fcc Sr (space group Fm-3m), ω-Ti (space group P6/mmm; vdW-DF-cx puts this form 14 meV per atom lower than hcp Ti) and O₂ molecules.", "Magnetism: no moments survive from a start with parallel spins.", "Band gap (vdW-DF-cx): 1.83 eV, indirect, from the zone-boundary point k = (1, 0, −0.5) to Γ. The least direct gap is 1.95 eV, at a point near k = (0.1, 0.06, 0.11). Here k is in the reciprocal axes of the conventional cell."]}, "run_times": {"this_calculation": ["The learned potential PET-MAD, first guess at the structure, which DFT may not use (25 atoms): 16 s on 4 vCPUs (AMD EPYC).", "VASP, vdW-DF-cx single point, 2 runs (25 atoms): 1.9 min (16 k-points, spin-polarised, light settings) and 14 min (72 k-points) on 32 vCPUs (Intel Xeon).", "The learned potential PET-OMat, finite-difference Hessian to precondition DFT's relaxation (25 atoms): 10 s on 4 vCPUs (Intel Xeon).", "VASP, vdW-DF-cx relaxation (25 atoms, 16 k-points, 3 steps): 3.0 min on 32 vCPUs (AMD EPYC).", "VASP, vdW-DF-cx single point with band energies (25 atoms, 36 k-points, bands at 206 k-points): 38 min on 32 vCPUs (Intel Xeon).", "Together these used 30 vCPU-hours."]}}